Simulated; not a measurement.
{"material": "P-6m2 WC(10-10) on P4/nmm SmSF(001)", "family": "metals on semiconductors and insulators", "design": {"substrate": "SmSF", "film": "WC", "fit": 1}, "method": "One abrupt interface between two stoichiometric slabs in vacuum, at 0 K, with the film strained to the substrate. Each crystal was relaxed beforehand in r²SCAN+rVV10 in VASP. The learned potential PET-MAD ranked its faces and endings, and with D3 chose the arrangement, and but for a ferromagnet set the film's thinning and inner displacements and each slab's far face, which DFT holds as they are. r²SCAN+rVV10 in our DFT code (PAW, 480 eV, dipole correction) relaxed up to 6 Å on each side of the interface, and the same atoms of each slab alone, for up to three pairs of endings. The values are those of the pair with the highest work of separation less what its two cuts cost in the potential. Band edges are those of the unstrained bulk crystals in HSE06, plus any spin–orbit shift from r²SCAN in VASP, lined up by the atoms' potentials in each slab's middle, and followed to the interface along any field there.", "check_against_measurements": {"summary": "The barriers were compared with published measurements on 249 pairs, whatever face was measured and with a pair's two barriers related by its measured gap, and were 0.45 eV off for electrons and 0.53 for holes (root mean square), with the largest misses on wide gaps. Their differences between two substrates under one metal beat predicting none, though for electrons only narrowly without the gaps of over 5 eV, but those between two metals on one substrate didn't: they were 0.44 eV off against 0.38, though 70% of those measured at 0.2 eV or more had the right sign. The works were compared with those of 62 pairs, mostly from liquid drops on ceramics or glass and then raised by 28% (the median by which the solid metals' calculated surface energies exceed their liquids' measured surface tensions), and were 0.76 J/m² too high on average, most of all on nitrides, SiC and diamond, and their differences were worse than predicting none (1.04 against 0.54 J/m²). The dipole is unchecked. Where two metals' barriers were calculated to differ by 0.65 eV or more, the measured difference was typically a third of that, so a ranking of metals is the calculation's, and may not hold in real contacts. The 25 electron barriers that were calculated at 0.6 eV or less, with 1.5 eV or more for holes, were 0.5 eV too low on average. About a fifth of the library was added after this comparison: most of its magnets, ordered alloys and semimetals, every crystal of over 24 atoms, and those with Pr, Nd or a noble gas. Eleven electron barriers with those metals, seven of them Cr's, were then 0.77 eV off, or 0.43 without Cr on BN, which was 2.2 eV too low. Three more were stopped unfinished.", "properties": {"electron barrier": {"bar": "missed, with an error in a change of substrate of 0.63 eV, against a bar of 0.40 and 1.31 for predicting no change", "least_change_taken_as_resolved": "0.65 eV"}, "hole barrier": {"bar": "missed, with an error in a change of substrate of 0.80 eV, against a bar of 0.40 and 1.71 for predicting no change", "least_change_taken_as_resolved": "0.8 eV"}}, "failed": {"a barrier's change between two metals on one substrate": "an error of 0.44 eV, against a bar of 0.40 and 0.38 for predicting no change", "work of separation": "an error in a change of 1.04 J/m², against a bar of 0.45 and 0.54 for predicting no change"}}, "known_limit": "Against measurements of liquid metals on crystals with a gap, this method's works of separation did worse than predicting no change. They are those of ideal, clean faces, and can be many times the measured ones, above all on diamond, SiC and nitrides. Where our DFT code holds a lanthanide's 4f shell in the core, it uses pslibrary's PAW files with an added f projector. That projector was set by agreement with VASP, so a repeat in VASP isn't wholly independent.", "warnings": ["The 4f electrons of Sm are held in the core, as for a trivalent atom.", "Nothing tests whether the two crystals would react, or whether this interface could be grown. Other faces, endings or oxygen contents can give very different values."], "caution": "Some of these results are doubtful; see the notes after them.", "substrate": {"formula": "SmSF", "space_group": "P4/nmm", "lattice_lengths_A": [3.866, 3.866, 6.854], "face": "(001)", "cells_in_the_ending": 1, "outer_planes_before_relaxing": "S, Sm at 0.9 Å, F₂ at 2.4 Å", "hse06_gap_eV": 2.04, "spin_orbit_coupling_included": true, "bare_ionisation_energy_eV": 7.13, "bare_electron_affinity_eV": 5.09}, "film": {"formula": "WC", "space_group": "P-6m2", "lattice_lengths_A": [2.905, 2.905, 2.833], "face": "(10-10)", "cells_in_the_ending": 1, "outer_planes_before_relaxing": "C, W at 0.8 Å, C at 2.5 Å", "bare_work_function_eV": 5.47}, "fit": "9 cells of WC(10-10) on 5 of SmSF(001), with [1-210] along [120], in 74.7 Å² and 180 atoms; the film is strained by +1.7% and −0.8% in the plane and −0.3% along its normal", "values": {"electron_barrier_eV": -0.09, "hole_barrier_eV": 2.12, "work_of_separation_J_per_m2": 1.02, "shortest_distance_across_A": 1.83, "interface_dipole_eV": 0.46}, "standard_errors": {"electron_barrier_eV": 0.2, "hole_barrier_eV": 0.2}, "definitions": {"electron_barrier_eV": "The substrate's conduction edge less the Fermi level.", "hole_barrier_eV": "The Fermi level less the substrate's valence edge.", "work_of_separation_J_per_m2": "The energy to part the interface into two relaxed slabs, with the film still strained.", "shortest_distance_across_A": "The shortest distance between an atom of the substrate and one of the film.", "interface_dipole_eV": "How far joining raises the film's levels against the substrate's, from where a common vacuum level puts them.", "standard_errors": "Rough allowances for tied endings, a field in a slab or charge in r²SCAN's bands. They aren't statistical, and leave out the method's own error."}, "search": ["the learned potential PET-MAD, with D3's dispersion, relaxed 32 placings, and has a work of separation of 0.71 J/m² for this one", "SmSF ends, before relaxing and in one cell of its face, in S, Sm at 0.9 Å, F₂ at 2.4 Å", "WC ends, before relaxing and in one cell of its face, in C, W at 0.8 Å, C at 2.5 Å", "the potential has no spin, and was given Y in place of Sm"], "other_endings": [], "bonding": "shortest distance across 1.83 Å (C–S, the film's atom first); contacts within 1.17 times their covalent radii and 0.7 Å of both atoms' shortest: C–S 5.4 per nm² at 1.83–1.84 Å, C–Sm 6.7 per nm² at 2.56–2.85 Å, W–S 1.3 per nm² at 2.57 Å, W–Sm 5.4 per nm² at 3.44–3.46 Å", "structure": {"cell_A": [[3.866, 7.732, 0.0], [-7.732, 3.866, 0.0], [0.0, 0.0, 44.8]], "symbols": "S Sm F F Sm S S Sm F F Sm S S Sm F F Sm S S Sm F F Sm S S Sm F F Sm S S Sm F F Sm S S Sm F F Sm S S Sm F F Sm S S Sm F F Sm S S Sm F F Sm S S Sm F F Sm S S Sm F F Sm S S Sm F F Sm S S Sm F F Sm S S Sm F F Sm S W C W C W C W C W C W C W C W C W C W C W C W C W C W C W C W C W C W C W C W C W C W C W C W C W C W C W C W C W C W C W C W C W C W C W C W C W C W C W C W C W C W C W C W C W C", "substrate_atoms": 90, "positions_from_the_learned_potential_A": [[-1.93, 3.87, 7.04], [-3.86, 5.8, 7.97], [-3.86, 3.87, 9.47], [-1.93, 5.8, 9.47], [-1.94, 3.87, 10.99], [-3.87, 5.8, 11.8], [-1.93, 3.87, 13.82], [-3.87, 5.8, 14.68], [-3.87, 3.87, 16.23], [-1.93, 5.8, 16.23], [-1.93, 3.87, 17.79], [-3.87, 5.8, 18.65], [-1.93, 3.87, 20.67], [-3.91, 5.78, 21.45], [-3.88, 3.68, 23.06], [-2.11, 5.8, 23.06], [-1.94, 3.85, 24.53], [-4.08, 5.58, 25.29], [-1.93, 7.73, 7.04], [-3.86, 9.66, 7.97], [-3.86, 7.73, 9.47], [-1.93, 9.67, 9.47], [-1.94, 7.73, 10.99], [-3.87, 9.67, 11.8], [-1.93, 7.73, 13.82], [-3.87, 9.67, 14.68], [-3.87, 7.73, 16.23], [-1.93, 9.67, 16.23], [-1.93, 7.73, 17.79], [-3.87, 9.67, 18.65], [-1.93, 7.73, 20.67], [-3.86, 9.66, 21.42], [-3.92, 7.72, 23.03], [-1.92, 9.58, 23.05], [-2.12, 7.71, 24.56], [-3.9, 9.64, 25.24], [-5.79, 3.87, 7.04], [0.01, 1.93, 7.97], [-7.72, 3.87, 9.47], [-5.8, 5.8, 9.47], [-5.8, 3.87, 10.99], [0.0, 1.93, 11.8], [-5.8, 3.87, 13.82], [0.0, 1.93, 14.68], [0.0, 0.0, 16.23], [-5.8, 5.8, 16.23], [-5.8, 3.87, 17.79], [0.0, 1.93, 18.65], [-5.8, 3.87, 20.67], [0.04, 1.94, 21.45], [-7.65, 3.87, 23.05], [-5.8, 5.84, 22.94], [-5.78, 3.63, 24.6], [0.21, 2.13, 25.29], [-5.79, 7.73, 7.04], [0.01, 5.8, 7.97], [0.01, 3.87, 9.47], [1.94, 5.8, 9.47], [1.93, 3.87, 10.99], [0.0, 5.8, 11.8], [-5.8, 7.73, 13.82], [0.0, 5.8, 14.68], [0.0, 3.87, 16.23], [1.93, 5.8, 16.23], [-5.8, 7.73, 17.79], [0.0, 5.8, 18.65], [-5.8, 7.73, 20.67], [-0.02, 5.84, 21.44], [0.0, 4.03, 23.05], [1.93, 5.86, 23.02], [1.93, 4.01, 24.5], [-0.21, 5.97, 25.29], [1.94, 7.73, 7.04], [-3.86, 1.93, 7.97], [0.01, 7.73, 9.47], [-1.93, 1.93, 9.47], [1.93, 7.73, 10.99], [-3.87, 1.93, 11.8], [1.93, 7.73, 13.82], [-3.87, 1.93, 14.68], [0.0, 7.73, 16.23], [-1.93, 1.93, 16.23], [1.93, 7.73, 17.79], [-3.87, 1.93, 18.65], [1.93, 7.73, 20.67], [0.01, 9.63, 21.45], [0.01, 7.71, 22.95], [-1.76, 1.92, 23.05], [2.12, 7.72, 24.54], [0.2, 9.43, 25.27], [-1.31, 8.37, 37.76], [0.62, 9.02, 37.04], [-0.67, 9.66, 35.34], [-0.03, 7.73, 34.49], [-1.32, 8.37, 32.82], [0.62, 9.02, 31.98], [-0.67, 9.66, 30.31], [-0.03, 7.73, 29.47], [-1.35, 8.38, 27.8], [0.56, 9.03, 27.02], [-3.89, 3.22, 37.76], [-1.96, 3.86, 37.04], [-3.25, 4.51, 35.34], [-2.61, 2.57, 34.49], [-3.89, 3.22, 32.82], [-1.96, 3.86, 31.98], [-3.25, 4.51, 30.3], [-2.6, 2.57, 29.47], [-3.89, 3.23, 27.8], [-1.96, 3.85, 26.99], [-2.6, 5.79, 37.76], [-0.67, 6.44, 37.04], [-1.96, 7.08, 35.34], [-1.32, 5.15, 34.49], [-2.6, 5.79, 32.82], [-0.67, 6.44, 31.98], [-1.95, 7.08, 30.3], [-1.32, 5.15, 29.46], [-2.58, 5.78, 27.78], [-0.61, 6.42, 27.01], [1.26, 7.08, 37.76], [3.2, 7.73, 37.04], [1.91, 8.37, 35.34], [2.55, 6.44, 34.49], [1.26, 7.08, 32.82], [3.2, 7.73, 31.98], [1.9, 8.37, 30.31], [2.55, 6.43, 29.48], [1.31, 7.07, 27.8], [3.14, 7.75, 27.07], [-1.31, 1.93, 37.76], [0.62, 2.57, 37.04], [-0.67, 3.22, 35.34], [-0.03, 1.28, 34.49], [-1.32, 1.93, 32.82], [0.62, 2.57, 31.98], [-0.67, 3.22, 30.3], [-0.03, 1.28, 29.48], [-1.33, 1.93, 27.79], [0.61, 2.52, 27.02], [-0.03, 4.51, 37.76], [1.91, 5.15, 37.04], [0.62, 5.8, 35.34], [1.26, 3.86, 34.49], [-0.03, 4.51, 32.82], [1.91, 5.15, 31.98], [0.62, 5.79, 30.31], [1.26, 3.85, 29.47], [-0.02, 4.49, 27.79], [1.89, 5.1, 27.08], [-3.89, 9.66, 37.76], [-1.96, 10.31, 37.04], [-3.25, 10.95, 35.34], [-2.61, 9.02, 34.49], [-3.89, 9.66, 32.82], [-1.96, 10.31, 31.98], [-3.25, 10.95, 30.31], [-2.6, 9.02, 29.47], [-3.89, 9.66, 27.76], [-1.93, 10.34, 27.06], [-6.47, 4.51, 37.76], [-4.54, 5.15, 37.04], [-5.83, 5.8, 35.34], [-5.18, 3.86, 34.49], [-6.47, 4.51, 32.82], [-4.53, 5.15, 31.98], [-5.82, 5.79, 30.31], [-5.18, 3.87, 29.47], [-6.48, 4.46, 27.8], [-4.53, 5.19, 27.02], [-5.18, 7.08, 37.76], [-3.25, 7.73, 37.04], [-4.54, 8.37, 35.34], [-3.89, 6.44, 34.49], [-5.18, 7.08, 32.82], [-3.25, 7.73, 31.98], [-4.53, 8.37, 30.31], [-3.88, 6.44, 29.47], [-5.16, 7.13, 27.8], [-3.19, 7.7, 27.07]], "relaxed_positions_A": [[-1.93, 3.87, 7.04], [-3.86, 5.8, 7.97], [-3.86, 3.87, 9.47], [-1.93, 5.8, 9.47], [-1.94, 3.87, 10.99], [-3.87, 5.8, 11.8], [-1.93, 3.87, 13.82], [-3.87, 5.8, 14.68], [-3.87, 3.87, 16.23], [-1.93, 5.8, 16.23], [-1.93, 3.87, 17.79], [-3.87, 5.8, 18.65], [-1.93, 3.87, 20.67], [-3.9, 5.78, 21.52], [-3.88, 3.75, 23.1], [-2.05, 5.81, 23.11], [-1.93, 3.86, 24.61], [-3.99, 5.6, 25.48], [-1.93, 7.73, 7.04], [-3.86, 9.66, 7.97], [-3.86, 7.73, 9.47], [-1.93, 9.67, 9.47], [-1.94, 7.73, 10.99], [-3.87, 9.67, 11.8], [-1.93, 7.73, 13.82], [-3.87, 9.67, 14.68], [-3.87, 7.73, 16.23], [-1.93, 9.67, 16.23], [-1.93, 7.73, 17.79], [-3.87, 9.67, 18.65], [-1.93, 7.73, 20.67], [-3.87, 9.66, 21.51], [-3.92, 7.7, 23.11], [-1.91, 9.62, 23.1], [-2.08, 7.74, 24.68], [-3.86, 9.67, 25.37], [-5.79, 3.87, 7.04], [0.01, 1.93, 7.97], [-7.72, 3.87, 9.47], [-5.8, 5.8, 9.47], [-5.8, 3.87, 10.99], [0.0, 1.93, 11.8], [-5.8, 3.87, 13.82], [0.0, 1.93, 14.68], [0.0, 0.0, 16.23], [-5.8, 5.8, 16.23], [-5.8, 3.87, 17.79], [0.0, 1.93, 18.65], [-5.8, 3.87, 20.67], [0.03, 1.95, 21.52], [-7.69, 3.89, 23.11], [-5.8, 5.79, 23.07], [-5.81, 3.73, 24.67], [0.13, 2.13, 25.47], [-5.79, 7.73, 7.04], [0.01, 5.8, 7.97], [0.01, 3.87, 9.47], [1.94, 5.8, 9.47], [1.93, 3.87, 10.99], [0.0, 5.8, 11.8], [-5.8, 7.73, 13.82], [0.0, 5.8, 14.68], [0.0, 3.87, 16.23], [1.93, 5.8, 16.23], [-5.8, 7.73, 17.79], [0.0, 5.8, 18.65], [-5.8, 7.73, 20.67], [-0.02, 5.83, 21.52], [0.02, 3.98, 23.11], [1.91, 5.85, 23.11], [1.94, 4.02, 24.69], [-0.19, 5.93, 25.47], [1.94, 7.73, 7.04], [-3.86, 1.93, 7.97], [0.01, 7.73, 9.47], [-1.93, 1.93, 9.47], [1.93, 7.73, 10.99], [-3.87, 1.93, 11.8], [1.93, 7.73, 13.82], [-3.87, 1.93, 14.68], [0.0, 7.73, 16.23], [-1.93, 1.93, 16.23], [1.93, 7.73, 17.79], [-3.87, 1.93, 18.65], [1.93, 7.73, 20.67], [0.02, 9.63, 21.52], [-0.0, 7.73, 23.06], [-1.81, 1.92, 23.11], [2.08, 7.73, 24.7], [0.19, 9.53, 25.46], [-1.29, 8.37, 37.93], [0.65, 9.02, 37.21], [-0.64, 9.66, 35.5], [0.0, 7.73, 34.65], [-1.29, 8.37, 32.98], [0.65, 9.02, 32.14], [-0.64, 9.66, 30.47], [0.0, 7.73, 29.63], [-1.33, 8.38, 27.99], [0.58, 9.04, 27.19], [-3.86, 3.22, 37.93], [-1.93, 3.86, 37.21], [-3.22, 4.51, 35.5], [-2.58, 2.57, 34.65], [-3.86, 3.22, 32.98], [-1.93, 3.86, 32.14], [-3.21, 4.51, 30.47], [-2.58, 2.57, 29.62], [-3.86, 3.23, 27.97], [-1.93, 3.86, 27.18], [-2.57, 5.79, 37.93], [-0.64, 6.44, 37.21], [-1.93, 7.08, 35.5], [-1.29, 5.15, 34.65], [-2.58, 5.79, 32.98], [-0.64, 6.44, 32.14], [-1.93, 7.09, 30.47], [-1.28, 5.15, 29.62], [-2.56, 5.79, 27.97], [-0.57, 6.42, 27.19], [1.29, 7.08, 37.93], [3.22, 7.73, 37.21], [1.94, 8.37, 35.5], [2.58, 6.44, 34.65], [1.29, 7.08, 32.98], [3.23, 7.73, 32.14], [1.94, 8.37, 30.47], [2.59, 6.43, 29.65], [1.33, 7.07, 27.99], [3.17, 7.74, 27.29], [-1.29, 1.93, 37.93], [0.65, 2.57, 37.21], [-0.64, 3.22, 35.5], [0.0, 1.28, 34.65], [-1.29, 1.93, 32.98], [0.65, 2.57, 32.14], [-0.65, 3.22, 30.47], [-0.01, 1.28, 29.65], [-1.3, 1.94, 27.97], [0.63, 2.52, 27.2], [0.0, 4.5, 37.93], [1.93, 5.15, 37.21], [0.65, 5.79, 35.5], [1.29, 3.86, 34.65], [0.0, 4.51, 32.98], [1.94, 5.15, 32.14], [0.65, 5.79, 30.47], [1.29, 3.85, 29.64], [0.01, 4.49, 27.97], [1.93, 5.1, 27.29], [-3.86, 9.66, 37.93], [-1.93, 10.3, 37.21], [-3.22, 10.95, 35.5], [-2.58, 9.02, 34.65], [-3.86, 9.66, 32.98], [-1.93, 10.3, 32.14], [-3.22, 10.95, 30.48], [-2.58, 9.02, 29.65], [-3.86, 9.66, 27.94], [-1.92, 10.35, 27.29], [-6.44, 4.5, 37.93], [-4.51, 5.15, 37.21], [-5.8, 5.79, 35.5], [-5.15, 3.86, 34.65], [-6.44, 4.51, 32.98], [-4.51, 5.15, 32.14], [-5.8, 5.79, 30.48], [-5.15, 3.87, 29.64], [-6.45, 4.47, 27.99], [-4.49, 5.21, 27.2], [-5.15, 7.08, 37.93], [-3.22, 7.73, 37.21], [-4.51, 8.37, 35.5], [-3.87, 6.44, 34.65], [-5.15, 7.08, 32.98], [-3.22, 7.73, 32.14], [-4.51, 8.37, 30.48], [-3.85, 6.44, 29.65], [-5.14, 7.12, 27.99], [-3.16, 7.71, 27.29]], "largest_force_eV_per_A": 0.073}, "notes_on_the_results": {"warnings": ["The Fermi level has reached r²SCAN's own conduction band, whose carriers hold it back, so the barriers are less sure. The edges are read just behind the relaxed atoms.", "A negative barrier's size isn't reliable, since the edges were corrected after the charge had settled, and the k-mesh misses the band's extremum. It means that there is little or no barrier, and that the other is about the gap."]}, "run_times": ["structure search with the learned potential PET-MAD and D3 (180 atoms): 244 s on 16 vCPUs (AMD EPYC).", "r²SCAN+rVV10 potentials and edges of a bulk crystal in our DFT code (6 atoms): 4 s on 16 vCPUs (AMD EPYC).", "HSE06 band edges of a bulk crystal in our DFT code (6 atoms): 72 s on 16 vCPUs (Intel Xeon).", "r²SCAN+rVV10 relaxation of a slab in our DFT code, 3 runs (90 to 180 atoms): 53 to 576 s each on 16 vCPUs (AMD EPYC).", "r²SCAN+rVV10 single point of a slab in our DFT code, 3 runs (90 to 180 atoms): 100 to 383 s each on 16 vCPUs (AMD EPYC, Intel Xeon)."]}